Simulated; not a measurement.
{"material": "I4/mcm Nb₅Ge₃(101) on R-3m LiCoO₂(0001)", "family": "metals on semiconductors and insulators", "design": {"substrate": "LiCoO2", "film": "Nb5Ge3", "fit": 1}, "method": "One abrupt interface between two stoichiometric slabs in vacuum, at 0 K, with the film strained to the substrate. Indices are on the axes of each space group's standard setting. Each crystal was relaxed beforehand in r²SCAN+rVV10 in VASP. The learned potential PET-MAD ranked its faces and endings, and with D3 chose the arrangement, and but for magnetic metals and some other magnets set the film's thinning and inner displacements and each slab's far face, which DFT holds as they are. r²SCAN+rVV10 in our DFT code (PAW, 480 eV, dipole correction) relaxed up to 6 Å on each side of the interface, and the same atoms of each slab alone, for up to three pairs of endings. The values are those of the pair with the highest work of separation less the cost of its two cuts, which is the potential's less what the bare slabs gain in DFT. Band edges are those of the unstrained bulk crystals in HSE06, plus any spin–orbit shift from r²SCAN in VASP, lined up by the atoms' potentials in each slab's middle, and followed to the interface along any field there.", "check_against_measurements": {"summary": "The barriers were compared with published measurements on 249 pairs, whatever face was measured and with a pair's two barriers related by its measured gap, and were 0.45 eV off for electrons and 0.53 for holes (root mean square), with the largest misses on wide gaps. Their differences between two substrates under one metal beat predicting none, though for electrons only narrowly without the gaps of over 5 eV, but those between two metals on one substrate didn't: they were 0.44 eV off against 0.38, though 70% of those measured at 0.2 eV or more had the right sign. The works were compared with those of 62 pairs, mostly from liquid drops on ceramics or glass and then raised by 28% (the median by which the solid metals' calculated surface energies exceed their liquids' measured surface tensions), and were 0.76 J/m² too high on average, most of all on nitrides, SiC and diamond, and their differences were worse than predicting none (1.04 against 0.54 J/m²). The dipole is unchecked. Where two metals' barriers were calculated to differ by 0.65 eV or more, the measured difference was typically a third of that, so a ranking of metals is the calculation's, and may not hold in real contacts. The 25 electron barriers that were calculated at 0.6 eV or less, with 1.5 eV or more for holes, were 0.5 eV too low on average. About a fifth of the library was added after this comparison: most of its magnets, ordered alloys and semimetals, every crystal of over 24 atoms, and those with Pr, Nd or a noble gas. Eleven electron barriers with those metals, seven of them Cr's, were then 0.77 eV off, or 0.43 without Cr on BN, which was 2.2 eV too low. Three more were stopped unfinished.", "properties": {"electron barrier": {"bar": "missed, with an error in a change of substrate of 0.63 eV, against a bar of 0.40 and 1.31 for predicting no change", "least_change_taken_as_resolved": "0.65 eV"}, "hole barrier": {"bar": "missed, with an error in a change of substrate of 0.80 eV, against a bar of 0.40 and 1.71 for predicting no change", "least_change_taken_as_resolved": "0.8 eV"}}, "failed": {"a barrier's change between two metals on one substrate": "an error of 0.44 eV, against a bar of 0.40 and 0.38 for predicting no change", "work of separation": "an error in a change of 1.04 J/m², against a bar of 0.45 and 0.54 for predicting no change"}}, "known_limit": "Against measurements of liquid metals on crystals with a gap, this method's works of separation did worse than predicting no change. They are those of ideal, clean faces, and can be many times the measured ones, above all on diamond, SiC and nitrides. Our DFT code often warns that a k-mesh, which is shifted off Γ, lacks the crystal's symmetry. For 107 bulk crystals with that warning, the HSE06 gaps were within 0.1 eV of VASP's. Its effect on the slabs is untested.", "warnings": ["LiCoO₂ is taken to have no magnetic order, and so has no spin here, whether or not r²SCAN would give it a moment.", "Nothing tests how far the two crystals would react in time, or whether this interface could be grown. Other faces, endings or oxygen contents can give very different values."], "caution": "Some of these results are doubtful; see the notes after them.", "substrate": {"formula": "LiCoO2", "space_group": "R-3m", "lattice_lengths_A": [2.803, 2.803, 13.86], "face": "(0001)", "cells_in_the_ending": 2, "outer_planes_before_relaxing": "Li, O₂ at 1.3 Å, Co₂ at 2.3 Å", "on_the_relaxed_bare_face": "each element's outermost atom lies at a depth of 0.0 Å for Li, 0.9 Å for O and 1.9 Å for Co", "hse06_gap_eV": 4.25, "r2scan_rvv10_gap_without_spin_orbit_coupling_eV": 1.92, "spin_orbit_coupling_included": false, "bare_ionisation_energy_eV": 4.05, "bare_electron_affinity_eV": -0.21}, "film": {"formula": "Nb5Ge3", "space_group": "I4/mcm", "lattice_lengths_A": [10.162, 10.162, 5.123], "face": "(101)", "cells_in_the_ending": 1, "outer_planes_before_relaxing": "Nb, Nb at 0.7 Å, NbGe at 1.2 Å, Nb₂Ge at 1.5 Å", "on_the_relaxed_bare_face": "each element's outermost atom lies at a depth of 0.0 Å for Nb and 0.7 Å for Ge", "note": "The lattice lengths are the unstrained crystal's, and the bare levels the strained film's.", "bare_work_function_eV": 3.74}, "fit": "1 cell of Nb₅Ge₃(101) on 8 of LiCoO₂(0001), with [1-1-1] along [1-540], in 54.4 Å² and 176 atoms; the film is strained by −1.5% and −4.4% in the plane and +2.6% along its normal", "values": {"electron_barrier_eV": 0.91, "hole_barrier_eV": 3.34, "work_of_separation_J_per_m2": 1.68, "shortest_distance_across_A": 2.19, "interface_dipole_eV": 3.04}, "standard_errors": {}, "definitions": {"electron_barrier_eV": "The substrate's conduction edge less the Fermi level.", "hole_barrier_eV": "The Fermi level less the substrate's valence edge.", "work_of_separation_J_per_m2": "The energy to part the interface into two relaxed slabs, with the film still strained.", "shortest_distance_across_A": "The shortest distance between an atom of the substrate and one of the film.", "interface_dipole_eV": "How far joining raises the film's levels against the substrate's, from where a common vacuum level puts them."}, "search": ["the learned potential PET-MAD, with D3's dispersion, relaxed 48 placings of 3 pairs of endings, and has a work of separation of 2.07 J/m² for this one", "LiCoO₂(0001) is made neutral by a partly filled outer plane, and ends, before relaxing and in 2 cells of its face, in Li, O₂ at 1.3 Å, Co₂ at 2.3 Å", "Nb₅Ge₃ ends, before relaxing and in one cell of its face, in Nb, Nb at 0.7 Å, NbGe at 1.2 Å, Nb₂Ge at 1.5 Å"], "other_endings": ["in the same DFT with Nb₅Ge₃ ending in Nb, NbGe at 0.5 Å, Nb₂Ge at 0.8 Å, Ge at 1.2 Å, which ranks 0.12 J/m² behind: electron barrier 1.31 eV, hole barrier 2.94 eV, dipole +2.94 eV and work of separation 1.47 J/m², with a bare work function of 4.05 eV for Nb₅Ge₃ and Nb–O nearest across (its joined cell's furthest atom, of Li, moved 2.80 Å; less sure, for a rearranged joined cell)", "in the same DFT with Nb₅Ge₃ ending in NbGe, Nb₂Ge at 0.4 Å, Ge at 0.8 Å, Nb at 1.2 Å, which ranks 0.56 J/m² behind: electron barrier 1.10 eV, hole barrier 3.15 eV, dipole +3.18 eV and work of separation 1.13 J/m², with a bare work function of 4.08 eV for Nb₅Ge₃ and Nb–O nearest across (its joined cell's furthest atom, of Li, moved 1.12 Å)"], "bonding": "shortest distance across 2.19 Å (Nb–O, the film's atom first); contacts within 1.17 times their covalent radii and 0.7 Å of both atoms' shortest: Nb–O 7.3 per nm² at 2.19–2.65 Å, Ge–Li 7.3 per nm² at 2.54–2.77 Å, Nb–Li 16.5 per nm² at 2.70–3.39 Å", "structure": {"cell_A": [[-7.008, 2.428, 0.0], [-1.402, -7.283, 0.0], [0.0, 0.0, 46.08]], "symbols": "Li O O Co Co O O Li Li O O Co Co O O Li Li O O Co Co O O Li Li O O Co Co O O Li Li O O Co Co O O Li Li O O Co Co O O Li Li O O Co Co O O Li Li O O Co Co O O Li Li O O Co Co O O Li Li O O Co Co O O Li Li O O Co Co O O Li Li O O Co Co O O Li Li O O Co Co O O Li Li O O Co Co O O Li Li O O Co Co O O Li Li O O Co Co O O Li Ge Nb Nb Ge Nb Ge Nb Nb Ge Nb Nb Ge Nb Ge Nb Nb Ge Nb Nb Ge Nb Ge Nb Nb Ge Nb Nb Ge Nb Ge Nb Nb Ge Nb Nb Ge Nb Ge Nb Nb Ge Nb Nb Ge Nb Ge Nb Nb", "substrate_atoms": 128, "positions_from_the_learned_potential_A": [[-4.25, 0.78, 6.99], [-2.79, -4.85, 7.94], [-5.62, -4.87, 7.88], [-4.2, -5.66, 8.89], [-5.61, 1.61, 8.94], [-4.19, 0.82, 9.94], [-4.22, -4.06, 9.93], [-5.6, -4.86, 11.23], [-5.6, 0.0, 11.24], [-5.61, 1.62, 12.54], [-4.2, -5.66, 12.54], [-4.2, -4.05, 13.56], [-4.2, 0.81, 13.56], [-5.61, -4.86, 14.58], [-5.61, 0.0, 14.58], [-4.2, -5.66, 15.87], [-5.61, 1.62, 15.87], [-4.2, 0.81, 17.16], [-4.2, -4.05, 17.16], [-5.61, 0.0, 18.18], [-5.61, -4.86, 18.18], [-4.2, -5.66, 19.2], [-5.61, 1.62, 19.2], [-4.21, -4.06, 20.5], [-4.2, 0.82, 20.48], [-5.57, -4.87, 21.87], [-2.79, -4.88, 21.84], [-5.61, 1.61, 22.81], [-4.18, -5.69, 22.87], [-4.19, -4.04, 24.02], [-4.21, 0.74, 23.77], [-5.65, -5.11, 24.81], [-2.85, -1.64, 6.99], [-8.4, -4.85, 7.94], [-2.82, -0.01, 7.88], [-1.39, -0.81, 8.89], [-4.21, -0.81, 8.94], [-2.79, -1.61, 9.94], [-2.82, -6.48, 9.93], [-2.8, -0.0, 11.23], [-4.2, -2.43, 11.24], [-4.2, -0.81, 12.54], [-1.4, -0.81, 12.54], [-2.8, -6.47, 13.56], [-2.8, -1.62, 13.56], [-2.8, 0.0, 14.58], [-4.2, -2.43, 14.58], [-1.4, -0.81, 15.87], [-4.2, -0.81, 15.87], [-2.8, -1.62, 17.16], [-2.8, -6.47, 17.16], [-4.2, -2.43, 18.18], [-2.8, 0.0, 18.18], [-1.4, -0.81, 19.2], [-4.2, -0.81, 19.2], [-2.8, -6.46, 20.49], [-2.79, -1.63, 20.46], [-2.8, 0.04, 21.77], [-8.4, -4.83, 21.81], [-4.22, -0.81, 22.72], [-1.43, -0.79, 22.78], [-2.75, -6.51, 23.87], [-2.85, -1.61, 23.76], [-4.3, -0.78, 25.03], [-7.05, -4.07, 6.99], [-4.19, -2.42, 7.94], [-7.03, -2.44, 7.88], [-5.6, -3.23, 8.89], [-1.41, -5.67, 8.94], [-6.99, -4.04, 9.94], [-5.62, -1.63, 9.93], [-7.01, -2.43, 11.23], [-8.4, -4.85, 11.24], [-1.4, -5.66, 12.54], [-5.61, -3.24, 12.54], [-5.61, -1.62, 13.56], [-7.01, -4.05, 13.56], [-7.01, -2.43, 14.58], [-8.41, -4.86, 14.58], [-5.61, -3.24, 15.87], [-1.4, -5.66, 15.87], [-7.01, -4.05, 17.16], [-5.61, -1.62, 17.16], [-8.41, -4.86, 18.18], [-7.01, -2.43, 18.18], [-5.61, -3.24, 19.2], [-1.4, -5.66, 19.2], [-5.62, -1.63, 20.47], [-7.01, -4.04, 20.49], [-6.98, -2.44, 21.83], [-4.23, -2.48, 21.8], [-1.39, -5.66, 22.84], [-5.59, -3.23, 22.87], [-5.6, -1.58, 23.78], [-7.03, -4.06, 23.97], [-6.95, -2.31, 24.82], [-1.44, -4.07, 6.99], [-5.59, 0.01, 7.94], [-1.42, -2.44, 7.88], [-7.0, -0.81, 8.89], [-2.81, -3.24, 8.94], [-1.39, -4.04, 9.94], [-7.02, 0.8, 9.93], [-1.4, -2.43, 11.23], [-2.8, -4.85, 11.24], [-2.8, -3.24, 12.54], [-7.01, -0.81, 12.54], [-7.01, 0.81, 13.56], [-1.4, -4.05, 13.56], [-1.4, -2.43, 14.58], [-2.8, -4.86, 14.58], [-7.01, -0.81, 15.87], [-2.8, -3.24, 15.87], [-1.4, -4.05, 17.16], [-7.01, 0.81, 17.16], [-2.8, -4.86, 18.18], [-1.4, -2.43, 18.18], [-7.01, -0.81, 19.2], [-2.8, -3.24, 19.2], [-7.0, 0.82, 20.47], [-1.42, -4.04, 20.48], [-1.44, -2.44, 21.78], [-5.63, 0.03, 21.76], [-2.82, -3.25, 22.82], [-7.0, -0.79, 22.79], [-7.06, 0.88, 23.84], [-1.37, -4.02, 23.83], [-1.46, -2.42, 24.68], [-3.33, -6.18, 39.09], [-1.38, -4.49, 38.7], [-2.3, -1.45, 38.76], [-6.36, -3.82, 38.84], [-4.38, 0.84, 38.39], [-6.82, 0.01, 38.3], [-3.87, -3.83, 37.88], [-1.42, -7.18, 37.37], [-4.07, -1.41, 36.73], [-6.53, -2.17, 36.57], [-1.68, -2.32, 36.41], [-5.92, -4.72, 36.42], [-2.6, 0.69, 36.23], [-2.03, -4.95, 35.96], [-5.74, 0.37, 35.63], [-4.07, -3.59, 34.87], [-0.75, -0.75, 34.45], [-7.25, -3.89, 34.24], [-1.14, -3.32, 34.07], [-5.35, -5.75, 34.07], [-3.29, -1.04, 33.92], [-5.72, -1.86, 33.68], [-2.84, -5.76, 33.25], [-5.87, 0.56, 32.55], [-2.98, -3.34, 32.13], [-5.42, -4.16, 31.89], [-7.55, -1.87, 31.73], [-3.37, 0.55, 31.73], [-1.46, -1.3, 31.57], [-7.95, -4.45, 31.34], [-4.62, -1.63, 30.92], [-2.95, -5.55, 30.19], [-6.65, -0.26, 29.87], [-4.72, 1.43, 29.56], [-7.01, -2.88, 29.37], [-2.8, -0.45, 29.4], [-2.14, -2.97, 29.2], [-4.57, -3.83, 29.02], [-0.34, -0.41, 28.53], [-4.71, -1.42, 27.89], [-1.81, -5.22, 27.33], [-4.24, -6.1, 27.34], [-6.32, -3.81, 27.04], [-2.29, -1.41, 26.77], [-7.32, -0.69, 27.2], [-5.39, 0.95, 26.83], [-3.68, -3.67, 26.07], [-0.31, -0.1, 25.58]], "relaxed_positions_A": [[-4.25, 0.78, 6.99], [-2.79, -4.85, 7.94], [-5.62, -4.87, 7.88], [-4.2, -5.66, 8.89], [-5.61, 1.61, 8.94], [-4.19, 0.82, 9.94], [-4.22, -4.06, 9.93], [-5.6, -4.86, 11.23], [-5.6, 0.0, 11.24], [-5.61, 1.62, 12.54], [-4.2, -5.66, 12.54], [-4.2, -4.05, 13.56], [-4.2, 0.81, 13.56], [-5.61, -4.86, 14.58], [-5.61, 0.0, 14.58], [-4.2, -5.66, 15.87], [-5.61, 1.62, 15.87], [-4.2, 0.81, 17.16], [-4.2, -4.05, 17.16], [-5.61, 0.0, 18.18], [-5.61, -4.86, 18.18], [-4.2, -5.66, 19.2], [-5.61, 1.62, 19.2], [-4.2, -4.06, 20.5], [-4.19, 0.82, 20.49], [-5.57, -4.86, 21.85], [-2.79, -4.88, 21.84], [-5.61, 1.61, 22.8], [-4.17, -5.69, 22.87], [-4.17, -4.04, 24.02], [-4.21, 0.74, 23.77], [-5.68, -5.1, 24.82], [-2.85, -1.64, 6.99], [-8.4, -4.85, 7.94], [-2.82, -0.01, 7.88], [-1.39, -0.81, 8.89], [-4.21, -0.81, 8.94], [-2.79, -1.61, 9.94], [-2.82, -6.48, 9.93], [-2.8, -0.0, 11.23], [-4.2, -2.43, 11.24], [-4.2, -0.81, 12.54], [-1.4, -0.81, 12.54], [-2.8, -6.47, 13.56], [-2.8, -1.62, 13.56], [-2.8, 0.0, 14.58], [-4.2, -2.43, 14.58], [-1.4, -0.81, 15.87], [-4.2, -0.81, 15.87], [-2.8, -1.62, 17.16], [-2.8, -6.47, 17.16], [-4.2, -2.43, 18.18], [-2.8, 0.0, 18.18], [-1.4, -0.81, 19.2], [-4.2, -0.81, 19.2], [-2.8, -6.47, 20.49], [-2.79, -1.63, 20.47], [-2.79, 0.04, 21.76], [-8.39, -4.84, 21.79], [-4.2, -0.81, 22.72], [-1.41, -0.8, 22.77], [-2.73, -6.53, 23.85], [-2.84, -1.61, 23.75], [-4.35, -0.76, 25.07], [-7.05, -4.07, 6.99], [-4.19, -2.42, 7.94], [-7.03, -2.44, 7.88], [-5.6, -3.23, 8.89], [-1.41, -5.67, 8.94], [-6.99, -4.04, 9.94], [-5.62, -1.63, 9.93], [-7.01, -2.43, 11.23], [-8.4, -4.85, 11.24], [-1.4, -5.66, 12.54], [-5.61, -3.24, 12.54], [-5.61, -1.62, 13.56], [-7.01, -4.05, 13.56], [-7.01, -2.43, 14.58], [-8.41, -4.86, 14.58], [-5.61, -3.24, 15.87], [-1.4, -5.66, 15.87], [-7.01, -4.05, 17.16], [-5.61, -1.62, 17.16], [-8.41, -4.86, 18.18], [-7.01, -2.43, 18.18], [-5.61, -3.24, 19.2], [-1.4, -5.66, 19.2], [-5.61, -1.63, 20.47], [-7.01, -4.04, 20.5], [-6.97, -2.43, 21.8], [-4.21, -2.47, 21.78], [-1.39, -5.67, 22.83], [-5.58, -3.23, 22.85], [-5.59, -1.58, 23.76], [-7.02, -4.06, 23.9], [-6.95, -2.34, 24.83], [-1.44, -4.07, 6.99], [-5.59, 0.01, 7.94], [-1.42, -2.44, 7.88], [-7.0, -0.81, 8.89], [-2.81, -3.24, 8.94], [-1.39, -4.04, 9.94], [-7.02, 0.8, 9.93], [-1.4, -2.43, 11.23], [-2.8, -4.85, 11.24], [-2.8, -3.24, 12.54], [-7.01, -0.81, 12.54], [-7.01, 0.81, 13.56], [-1.4, -4.05, 13.56], [-1.4, -2.43, 14.58], [-2.8, -4.86, 14.58], [-7.01, -0.81, 15.87], [-2.8, -3.24, 15.87], [-1.4, -4.05, 17.16], [-7.01, 0.81, 17.16], [-2.8, -4.86, 18.18], [-1.4, -2.43, 18.18], [-7.01, -0.81, 19.2], [-2.8, -3.24, 19.2], [-7.0, 0.82, 20.48], [-1.41, -4.04, 20.49], [-1.43, -2.44, 21.76], [-5.62, 0.03, 21.74], [-2.81, -3.25, 22.82], [-6.99, -0.79, 22.77], [-7.05, 0.88, 23.82], [-1.36, -4.03, 23.8], [-1.46, -2.44, 24.69], [-3.32, -6.19, 39.19], [-1.38, -4.49, 38.8], [-2.29, -1.45, 38.87], [-6.36, -3.82, 38.95], [-4.38, 0.84, 38.5], [-6.82, 0.01, 38.41], [-3.87, -3.83, 37.99], [-1.42, -7.19, 37.48], [-4.07, -1.41, 36.84], [-6.53, -2.17, 36.67], [-1.68, -2.32, 36.52], [-5.92, -4.72, 36.53], [-2.59, 0.69, 36.34], [-2.03, -4.95, 36.07], [-5.74, 0.37, 35.74], [-4.07, -3.59, 34.98], [-0.75, -0.75, 34.56], [-7.24, -3.89, 34.35], [-1.14, -3.32, 34.18], [-5.34, -5.75, 34.18], [-3.28, -1.04, 34.02], [-5.72, -1.86, 33.78], [-2.83, -5.76, 33.36], [-5.87, 0.55, 32.66], [-2.97, -3.34, 32.24], [-5.41, -4.16, 32.0], [-7.55, -1.87, 31.84], [-3.36, 0.55, 31.83], [-1.45, -1.31, 31.68], [-7.94, -4.44, 31.42], [-4.61, -1.63, 31.01], [-2.97, -5.53, 30.32], [-6.65, -0.27, 29.95], [-4.72, 1.43, 29.66], [-7.04, -2.87, 29.44], [-2.81, -0.45, 29.48], [-2.16, -2.98, 29.3], [-4.6, -3.81, 29.11], [-0.35, -0.41, 28.65], [-4.74, -1.4, 28.0], [-1.82, -5.25, 27.41], [-4.28, -6.1, 27.43], [-6.31, -3.81, 27.1], [-2.32, -1.4, 26.85], [-7.37, -0.7, 27.28], [-5.44, 0.95, 26.88], [-3.68, -3.68, 26.13], [-0.35, -0.1, 25.67]], "largest_force_eV_per_A": 0.079}, "notes_on_the_results": {"warnings": ["LiCoO₂'s bare levels, and so the dipole, are those of its partly filled plane, and may be far from a real surface's. So may the line-up, where the crystals hardly bond.", "The joined cell has rearranged, moving an atom of Li in LiCoO₂ by 1.7 Å, and another search could end elsewhere."]}, "run_times": ["structure search with the learned potential PET-MAD and D3 (176 atoms): 477 s on 16 vCPUs (AMD EPYC).", "r²SCAN+rVV10 potentials and edges of a bulk crystal in our DFT code (4 atoms): 6 s on 16 vCPUs (AMD EPYC).", "HSE06 band edges of a bulk crystal in our DFT code (4 atoms): 6 s on 16 vCPUs (AMD EPYC).", "r²SCAN+rVV10 relaxation of a slab in our DFT code, 7 runs (48 to 176 atoms): 39 to 611 s each on 16 vCPUs (AMD EPYC, Intel Xeon).", "r²SCAN+rVV10 single point of a slab in our DFT code, 7 runs (48 to 176 atoms): 49 to 640 s each on 16 vCPUs (AMD EPYC, Intel Xeon)."]}